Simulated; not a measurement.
{"series": "added HX (4.1 per nm², or 2/3 for each (1×1) cell of the unreconstructed face), on GaN(10-10), with one NH₂ on each top Ga and one H on each top N", "what_changes": "the halogen X", "about": "These values are gathered from the members' own records, and the series may have further members that aren't given here. A pair of members is compared in the methods that have both. The methods disagree on it if two put it in opposite orders, each by more than any stated margin, and it's otherwise too close to tell if one is within that margin. Signs are counted likewise. A percentage is null where the mean size is within the margin. Agreement between methods doesn't show that they're right.", "quantities": [{"quantity": "the mean energy of HX(g) → HX(surface, split or whole), in eV", "methods_and_checks": ["r²SCAN+rVV10, on the lowest structures that a search on learned potentials and DFT's relaxations found. A mean or a change counts from the starting surface. RPBE, rev-vdW-DF2 and HSE06 are single points on the r²SCAN+rVV10 structures and lattice, and of those only rev-vdW-DF2 has dispersion. The cell keeps the untreated lattice, so a modified layer can be strained. Energies have no zero-point, thermal or spin–orbit terms, and none is a barrier. These values haven't been checked against measurements."], "members": [{"member": "F", "note": "The added atoms lie on the surface, and break none of its back bonds. Still whole: 0 of the 4 HF. Formed, and still on the surface: 4 NH₃ (1 bonded to an atom of the surface).", "r²SCAN+rVV10": -1.42, "RPBE": -0.95, "rev-vdW-DF2": -1.26, "HSE06": -1.15}, {"member": "Cl", "note": "The added atoms lie on the surface, and break none of its back bonds. Still whole: 0 of the 4 HCl. Formed, and still on the surface: 4 NH₃ (4 bonded to an atom of the surface).", "r²SCAN+rVV10": -1.75, "RPBE": -0.99, "rev-vdW-DF2": -1.6, "HSE06": -1.43}], "agreement": {"margin": 0.03, "all methods": {"on_each_member's_sign": {"agree": 2, "disagree": 0}, "on_each_pair's_order": {"agree": 1, "disagree": 0}}, "RPBE against r²SCAN+rVV10": {"on_each_member's_sign": {"agree": 2, "disagree": 0}, "on_each_pair's_order": {"agree": 1, "disagree": 0}, "mean_difference": 0.615, "mean_absolute_difference_as_percent_of_the_mean_size": 38.8, "mean_absolute_difference_in_changes_between_members_as_percent_of_their_mean_size": 87.9}, "rev-vdW-DF2 against r²SCAN+rVV10": {"on_each_member's_sign": {"agree": 2, "disagree": 0}, "on_each_pair's_order": {"agree": 1, "disagree": 0}, "mean_difference": 0.155, "mean_absolute_difference_as_percent_of_the_mean_size": 9.8, "mean_absolute_difference_in_changes_between_members_as_percent_of_their_mean_size": 3.0}, "HSE06 against r²SCAN+rVV10": {"on_each_member's_sign": {"agree": 2, "disagree": 0}, "on_each_pair's_order": {"agree": 1, "disagree": 0}, "mean_difference": 0.295, "mean_absolute_difference_as_percent_of_the_mean_size": 18.6, "mean_absolute_difference_in_changes_between_members_as_percent_of_their_mean_size": 15.2}}}, {"quantity": "the rise of the vacuum level over the slab's inside, in eV", "methods_and_checks": ["r²SCAN+rVV10, on the lowest structures that a search on learned potentials and DFT's relaxations found. A mean or a change counts from the starting surface. RPBE, rev-vdW-DF2 and HSE06 are single points on the r²SCAN+rVV10 structures and lattice, and of those only rev-vdW-DF2 has dispersion. The cell keeps the untreated lattice, so a modified layer can be strained. Energies have no zero-point, thermal or spin–orbit terms, and none is a barrier. These values haven't been checked against measurements."], "members": [{"member": "F", "r²SCAN+rVV10": -0.21, "RPBE": -0.21, "rev-vdW-DF2": -0.2, "HSE06": -0.2}, {"member": "Cl", "r²SCAN+rVV10": 2.46, "RPBE": 2.41, "rev-vdW-DF2": 2.38, "HSE06": 2.52}], "agreement": {"margin": 0.03, "all methods": {"on_each_member's_sign": {"agree": 2, "disagree": 0}, "on_each_pair's_order": {"agree": 1, "disagree": 0}}, "RPBE against r²SCAN+rVV10": {"on_each_member's_sign": {"agree": 2, "disagree": 0}, "on_each_pair's_order": {"agree": 1, "disagree": 0}, "mean_difference": -0.025, "mean_absolute_difference_as_percent_of_the_mean_size": 1.9, "mean_absolute_difference_in_changes_between_members_as_percent_of_their_mean_size": 1.9}, "rev-vdW-DF2 against r²SCAN+rVV10": {"on_each_member's_sign": {"agree": 2, "disagree": 0}, "on_each_pair's_order": {"agree": 1, "disagree": 0}, "mean_difference": -0.035, "mean_absolute_difference_as_percent_of_the_mean_size": 3.4, "mean_absolute_difference_in_changes_between_members_as_percent_of_their_mean_size": 3.4}, "HSE06 against r²SCAN+rVV10": {"on_each_member's_sign": {"agree": 2, "disagree": 0}, "on_each_pair's_order": {"agree": 1, "disagree": 0}, "mean_difference": 0.035, "mean_absolute_difference_as_percent_of_the_mean_size": 2.6, "mean_absolute_difference_in_changes_between_members_as_percent_of_their_mean_size": 1.9}}}, {"quantity": "the energy to take off GaX₃(g), in eV", "methods_and_checks": ["r²SCAN+rVV10. Each value is one local removal from the lowest structure that a search found, with ligands from within 5 Å. What stays behind was only relaxed, so a value is an upper bound, and can jump by several eV between members with the atom that was within reach and how well its hole heals. All the methods share those structures, so their agreement doesn't make such a jump a trend in etching. None has been checked against a measurement. RPBE, rev-vdW-DF2 and HSE06 are single points on the r²SCAN+rVV10 structures and lattice, and of those only rev-vdW-DF2 has dispersion. The cell keeps the untreated lattice, so a modified layer can be strained. Energies have no zero-point, thermal or spin–orbit terms, and none is a barrier."], "members": [{"member": "F", "note": "Bonds cut: 4 Ga–N and 4 Ga–F. It had none of its 3 ligands, and took 3 from other atoms.", "r²SCAN+rVV10": 5.69, "RPBE": 3.51, "rev-vdW-DF2": 5.03, "HSE06": 4.71}, {"member": "Cl", "note": "Bonds cut: 4 Ga–N. It had none of its 3 ligands, and took 3 from other atoms.", "r²SCAN+rVV10": 5.04, "RPBE": 2.11, "rev-vdW-DF2": 4.52, "HSE06": 3.83}], "agreement": {"margin": 0.03, "all methods": {"on_each_member's_sign": {"agree": 2, "disagree": 0}, "on_each_pair's_order": {"agree": 1, "disagree": 0}}, "RPBE against r²SCAN+rVV10": {"on_each_member's_sign": {"agree": 2, "disagree": 0}, "on_each_pair's_order": {"agree": 1, "disagree": 0}, "mean_difference": -2.56, "mean_absolute_difference_as_percent_of_the_mean_size": 47.6, "mean_absolute_difference_in_changes_between_members_as_percent_of_their_mean_size": 115.4}, "rev-vdW-DF2 against r²SCAN+rVV10": {"on_each_member's_sign": {"agree": 2, "disagree": 0}, "on_each_pair's_order": {"agree": 1, "disagree": 0}, "mean_difference": -0.59, "mean_absolute_difference_as_percent_of_the_mean_size": 11.0, "mean_absolute_difference_in_changes_between_members_as_percent_of_their_mean_size": 21.5}, "HSE06 against r²SCAN+rVV10": {"on_each_member's_sign": {"agree": 2, "disagree": 0}, "on_each_pair's_order": {"agree": 1, "disagree": 0}, "mean_difference": -1.1, "mean_absolute_difference_as_percent_of_the_mean_size": 20.4, "mean_absolute_difference_in_changes_between_members_as_percent_of_their_mean_size": 35.4}}}, {"quantity": "the energy to take off NH₃(g), in eV", "methods_and_checks": ["r²SCAN+rVV10. Each value is one local removal from the lowest structure that a search found, with ligands from within 5 Å. What stays behind was only relaxed, so a value is an upper bound, and can jump by several eV between members with the atom that was within reach and how well its hole heals. All the methods share those structures, so their agreement doesn't make such a jump a trend in etching. None has been checked against a measurement. RPBE, rev-vdW-DF2 and HSE06 are single points on the r²SCAN+rVV10 structures and lattice, and of those only rev-vdW-DF2 has dispersion. The cell keeps the untreated lattice, so a modified layer can be strained. Energies have no zero-point, thermal or spin–orbit terms, and none is a barrier."], "members": [{"member": "F", "note": "Bonds cut: none. It had 3 of its 3 ligands already.", "r²SCAN+rVV10": 0.62, "RPBE": 0.02, "rev-vdW-DF2": 0.53, "HSE06": 0.33}, {"member": "Cl", "note": "Bonds cut: 1 Ga–N. It had 3 of its 3 ligands already.", "r²SCAN+rVV10": 1.07, "RPBE": 0.27, "rev-vdW-DF2": 0.96, "HSE06": 0.75}], "agreement": {"margin": 0.03, "all methods": {"on_each_member's_sign": {"agree": 1, "disagree": 0, "too_close_to_tell": 1}, "on_each_pair's_order": {"agree": 1, "disagree": 0}}, "RPBE against r²SCAN+rVV10": {"on_each_member's_sign": {"agree": 1, "disagree": 0, "too_close_to_tell": 1}, "on_each_pair's_order": {"agree": 1, "disagree": 0}, "mean_difference": -0.7, "mean_absolute_difference_as_percent_of_the_mean_size": 82.8, "mean_absolute_difference_in_changes_between_members_as_percent_of_their_mean_size": 44.4}, "rev-vdW-DF2 against r²SCAN+rVV10": {"on_each_member's_sign": {"agree": 2, "disagree": 0}, "on_each_pair's_order": {"agree": 1, "disagree": 0}, "mean_difference": -0.1, "mean_absolute_difference_as_percent_of_the_mean_size": 11.8, "mean_absolute_difference_in_changes_between_members_as_percent_of_their_mean_size": 4.4}, "HSE06 against r²SCAN+rVV10": {"on_each_member's_sign": {"agree": 2, "disagree": 0}, "on_each_pair's_order": {"agree": 1, "disagree": 0}, "mean_difference": -0.305, "mean_absolute_difference_as_percent_of_the_mean_size": 36.1, "mean_absolute_difference_in_changes_between_members_as_percent_of_their_mean_size": 6.7}}}]}